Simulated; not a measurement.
{"material": "P-4m2 AlGaAs₂(001) [zincblende (100)] on I4/mcm SrS₂(112)", "family": "junctions of semiconductors and insulators", "design": {"substrate": "SrS2", "film": "AlGaAs2", "fit": 1}, "method": "One abrupt interface between two stoichiometric slabs in vacuum, at 0 K, with the film strained to the substrate. Indices are on the axes of each space group's standard setting. Each crystal was relaxed beforehand in r²SCAN+rVV10 in VASP. The learned potential PET-MAD ranked its faces and endings, and with D3 chose the arrangement, and but for magnetic metals and some other magnets set the film's thinning and inner displacements and each slab's far face, which DFT holds as they are. r²SCAN+rVV10 in our DFT code (PAW, 480 eV, dipole correction) relaxed up to 6 Å on each side of the interface, and the same atoms of each slab alone, for up to three pairs of endings. The values are those of the pair with the highest work of separation less the cost of its two cuts, which is the potential's less what the bare slabs gain in DFT. Band edges are those of the unstrained bulk crystals in HSE06, plus any spin–orbit shift from r²SCAN in VASP, lined up by the atoms' potentials in each slab's middle, and followed to the interface along any field there.", "check_against_measurements": {"summary": "The valence offsets were compared with published measurements on 103 pairs, whatever face was measured, and the conduction offsets on 40, many of them derived from measured gaps. They were 0.91 and 0.93 eV off (root mean square). Half of the valence offsets were within 0.38 eV, but 19 missed by over 1 eV, and the worst by 3.9 eV. Sorted afterwards, those with a face that is said to be made neutral by a partly filled plane, or with a warning of a field, did no better than predicting no change, and those with a gap of over 6 eV were about 1.2 eV off. The work and the dipole are unchecked. About a fifth of the library was added after this comparison: most of its magnets, ordered alloys and semimetals, every crystal of over 24 atoms, and those with Pr, Nd or a noble gas.", "properties": {"valence offset": {"bar": "missed, with a mean error in a change of 0.92 eV, against a bar of 0.35 and 1.76 for predicting no change", "least_change_taken_as_resolved": "0.95 eV"}, "conduction offset": {"bar": "missed, with a mean error in a change of 0.70 eV, against a bar of 0.35 and 1.42 for predicting no change", "least_change_taken_as_resolved": "0.95 eV"}}}, "warnings": ["Under this face, AlGaAs₂'s ordered cell has planes with unlike shares of Ga and Al, where a random alloy's are alike. So its bare levels and the values belong to this ordering and ending, and needn't be the alloy's.", "AlGaAs₂ is a small ordered cell, which stands for a crystal whose mixed atoms are usually disordered. Its gap and band edges may differ from a random one's by a few tenths of an eV.", "Nothing tests how far the two crystals would react in time, or whether this interface could be grown. Other faces, endings or oxygen contents can give very different values."], "caution": "Some of these results are doubtful; see the notes after them.", "substrate": {"formula": "SrS2", "space_group": "I4/mcm", "lattice_lengths_A": [6.103, 6.103, 7.635], "face": "(112)", "cells_in_the_ending": 1, "outer_planes_before_relaxing": "S, Sr₂S₂ at 0.7 Å, S at 1.4 Å, S at 2.9 Å", "on_the_relaxed_bare_face": "each element's outermost atom lies at a depth of 0.0 Å for S and 0.8 Å for Sr", "hse06_gap_eV": 2.38, "r2scan_rvv10_gap_without_spin_orbit_coupling_eV": 1.68, "spin_orbit_coupling_included": true, "bare_ionisation_energy_eV": 4.36, "bare_electron_affinity_eV": 1.98}, "film": {"formula": "AlGaAs2", "space_group": "P-4m2", "lattice_lengths_A": [3.996, 3.996, 5.672], "face": "(001)", "cells_in_the_ending": 2, "outer_planes_before_relaxing": "Ga, As₂ at 1.4 Å, Al₂ at 2.8 Å", "on_the_relaxed_bare_face": "each element's outermost atom lies at a depth of 0.0 Å for Ga, 0.1 Å for As and 1.6 Å for Al", "note": "The lattice lengths are the unstrained crystal's, and the bare levels the strained film's.", "hse06_gap_eV": 1.75, "r2scan_rvv10_gap_without_spin_orbit_coupling_eV": 1.46, "spin_orbit_coupling_included": true, "bare_ionisation_energy_eV": 5.3, "bare_electron_affinity_eV": 3.55}, "fit": "6 cells of AlGaAs₂(001) on 2 of SrS₂(112), with [1-10] along [11-1], in 99.5 Å² and 180 atoms; the film is strained by +2.0% and +1.8% in the plane and −1.8% along its normal", "values": {"valence_offset_eV": 0.44, "conduction_offset_eV": -0.18, "work_of_separation_J_per_m2": 0.89, "shortest_distance_across_A": 2.3, "interface_dipole_eV": 1.38, "alignment": "straddling (type I), with the lower conduction edge in AlGaAs₂ and the higher valence edge in AlGaAs₂"}, "standard_errors": {}, "definitions": {"valence_offset_eV": "The film's valence edge less the substrate's.", "conduction_offset_eV": "The film's conduction edge less the substrate's.", "work_of_separation_J_per_m2": "The energy to part the interface into two relaxed slabs, with the film still strained.", "shortest_distance_across_A": "The shortest distance between an atom of the substrate and one of the film.", "interface_dipole_eV": "How far joining raises the film's levels against the substrate's, from where a common vacuum level puts them."}, "search": ["the learned potential PET-MAD, with D3's dispersion, relaxed 32 placings, and has a work of separation of 0.87 J/m² for this one", "SrS₂ ends, before relaxing and in one cell of its face, in S, Sr₂S₂ at 0.7 Å, S at 1.4 Å, S at 2.9 Å", "AlGaAs₂(001) is made neutral by a partly filled outer plane, and ends, before relaxing and in 2 cells of its face, in Ga, As₂ at 1.4 Å, Al₂ at 2.8 Å", "AlGaAs₂'s indices are on its ordered cell's axes, and its (001) is the (100) face of its parent zincblende"], "other_endings": [], "bonding": "shortest distance across 2.30 Å (Ga–S, the film's atom first); contacts within 1.17 times their covalent radii and 0.7 Å of both atoms' shortest: Ga–S 4.0 per nm² at 2.30–2.59 Å, As–Sr 6.0 per nm² at 3.18–3.48 Å", "structure": {"cell_A": [[5.762, 0.0, 0.0], [0.0, 17.261, 0.0], [0.0, 0.0, 53.76]], "symbols": "S Sr Sr S S S S Sr Sr S S S S Sr Sr S S S S Sr Sr S S S S Sr Sr S S S S Sr Sr S S S S Sr Sr S S S S Sr Sr S S S S Sr Sr S S S S Sr Sr S S S S Sr Sr S S S S Sr Sr S S S S Sr Sr S S S S Sr Sr S S S Ga As As Al Al As As Ga Ga As As Al Al As As Ga Ga As As Al Al As As Ga Ga As As Al Al As As Ga Ga As As Al Al As As Ga Ga As As Al Al As As Ga Ga As As Al Al As As Ga Ga As As Al Al As As Ga Ga As As Al Al As As Ga Ga As As Al Al As As Ga Ga As As Al Al As As Ga Ga As As Al Al As As Ga", "substrate_atoms": 84, "positions_from_the_learned_potential_A": [[4.64, 6.47, 6.6], [0.78, 17.23, 7.42], [0.79, 4.35, 7.42], [3.7, 1.1, 7.33], [3.71, 3.22, 7.33], [3.04, 6.48, 7.97], [1.26, 2.16, 9.5], [3.38, 4.31, 10.18], [3.39, 0.01, 10.18], [0.51, 5.42, 10.21], [0.52, 7.53, 10.21], [5.45, 2.16, 10.91], [3.81, 6.47, 12.36], [0.14, 0.0, 13.06], [0.14, 4.32, 13.06], [3.02, 1.11, 13.06], [3.02, 3.21, 13.06], [2.23, 6.47, 13.75], [0.58, 2.16, 15.22], [2.67, 4.32, 15.92], [2.67, 0.0, 15.92], [5.55, 5.42, 15.92], [5.55, 7.52, 15.92], [4.76, 2.16, 16.61], [3.11, 6.47, 18.08], [5.2, 0.0, 18.78], [5.2, 4.32, 18.78], [2.32, 1.11, 18.78], [2.32, 3.21, 18.78], [1.53, 6.47, 19.47], [5.6, 2.13, 21.01], [2.02, 4.31, 21.6], [1.95, 17.25, 21.62], [4.92, 5.4, 21.67], [4.9, 7.51, 21.67], [4.05, 2.1, 22.46], [2.58, 6.58, 23.64], [4.42, 17.08, 24.62], [4.38, 4.29, 24.7], [1.51, 1.17, 24.51], [1.42, 3.27, 24.38], [0.87, 6.45, 24.86], [4.64, 15.1, 6.6], [0.78, 8.6, 7.42], [0.79, 12.98, 7.42], [3.7, 9.73, 7.33], [3.71, 11.85, 7.33], [3.04, 15.11, 7.97], [1.26, 10.79, 9.5], [3.38, 12.94, 10.18], [3.39, 8.64, 10.18], [0.51, 14.05, 10.21], [0.52, 16.16, 10.21], [5.45, 10.79, 10.91], [3.81, 15.1, 12.36], [0.14, 8.63, 13.06], [0.14, 12.95, 13.06], [3.02, 9.74, 13.06], [3.02, 11.84, 13.06], [2.23, 15.1, 13.75], [0.58, 10.79, 15.22], [2.67, 12.95, 15.92], [2.67, 8.63, 15.92], [5.55, 14.05, 15.92], [5.55, 16.16, 15.92], [4.76, 10.79, 16.61], [3.11, 15.1, 18.08], [5.2, 8.63, 18.78], [5.2, 12.95, 18.78], [2.32, 9.74, 18.78], [2.32, 11.84, 18.78], [1.53, 15.1, 19.47], [5.65, 10.8, 20.93], [1.98, 12.95, 21.55], [2.0, 8.66, 21.59], [4.85, 14.02, 21.66], [4.83, 16.13, 21.7], [4.09, 10.78, 22.34], [2.3, 15.04, 23.74], [4.51, 8.77, 24.61], [4.43, 12.88, 24.51], [1.58, 9.8, 24.41], [1.61, 11.88, 24.33], [0.68, 14.92, 25.08], [4.29, 9.89, 47.16], [2.68, 5.76, 47.12], [0.15, 8.28, 47.12], [1.42, 4.14, 45.65], [4.3, 7.01, 45.65], [2.86, 8.46, 44.24], [5.74, 5.58, 44.24], [4.3, 9.89, 42.85], [1.42, 7.02, 42.85], [2.86, 5.58, 41.46], [5.74, 8.46, 41.46], [1.41, 4.14, 40.07], [4.3, 7.02, 40.07], [2.85, 8.46, 38.68], [5.74, 5.58, 38.68], [4.3, 9.89, 37.29], [1.42, 7.02, 37.29], [2.86, 5.58, 35.89], [5.74, 8.46, 35.89], [1.41, 4.14, 34.5], [4.3, 7.02, 34.5], [2.85, 8.46, 33.11], [5.74, 5.58, 33.11], [4.28, 9.92, 31.68], [1.39, 7.05, 31.72], [2.81, 5.57, 30.38], [5.76, 8.51, 30.29], [1.42, 4.11, 28.95], [4.24, 7.03, 29.07], [3.01, 8.5, 27.51], [5.44, 5.38, 27.7], [1.37, 6.88, 27.06], [4.29, 4.13, 47.16], [2.68, 0.0, 47.12], [0.15, 2.52, 47.12], [1.42, 15.65, 45.65], [4.3, 1.26, 45.65], [2.86, 2.7, 44.24], [5.74, 17.08, 44.24], [4.3, 4.14, 42.85], [1.42, 1.26, 42.85], [2.86, 17.09, 41.46], [5.74, 2.7, 41.46], [1.41, 15.65, 40.07], [4.3, 1.26, 40.07], [2.85, 2.7, 38.68], [5.74, 17.09, 38.68], [4.3, 4.14, 37.29], [1.42, 1.26, 37.29], [2.86, 17.09, 35.89], [5.74, 2.7, 35.89], [1.41, 15.65, 34.5], [4.3, 1.26, 34.5], [2.85, 2.7, 33.11], [5.74, 17.09, 33.11], [4.29, 4.15, 31.73], [1.43, 1.24, 31.73], [2.84, 17.06, 30.32], [0.0, 2.7, 30.38], [1.47, 15.61, 28.85], [4.29, 1.31, 29.03], [3.06, 2.85, 27.52], [5.54, 17.0, 27.61], [1.45, 1.24, 26.92], [4.29, 15.64, 47.16], [2.68, 11.51, 47.12], [0.15, 14.03, 47.12], [1.42, 9.89, 45.65], [4.3, 12.77, 45.65], [2.86, 14.21, 44.24], [5.74, 11.33, 44.24], [4.3, 15.65, 42.85], [1.42, 12.77, 42.85], [2.86, 11.33, 41.46], [5.74, 14.21, 41.46], [1.41, 9.89, 40.07], [4.3, 12.77, 40.07], [2.85, 14.21, 38.68], [5.74, 11.33, 38.68], [4.3, 15.65, 37.29], [1.42, 12.77, 37.29], [2.86, 11.33, 35.89], [5.74, 14.21, 35.89], [1.41, 9.89, 34.5], [4.3, 12.77, 34.5], [2.85, 14.21, 33.11], [5.74, 11.33, 33.11], [4.32, 15.63, 31.69], [1.42, 12.77, 31.7], [2.84, 11.34, 30.26], [0.01, 14.19, 30.29], [1.39, 9.95, 28.79], [4.31, 12.77, 28.89], [3.13, 14.36, 27.41], [5.55, 11.29, 27.35], [1.38, 12.95, 26.57]], "relaxed_positions_A": [[4.64, 6.47, 6.6], [0.78, 17.23, 7.42], [0.79, 4.35, 7.42], [3.7, 1.1, 7.33], [3.71, 3.22, 7.33], [3.04, 6.48, 7.97], [1.26, 2.16, 9.5], [3.38, 4.31, 10.18], [3.39, 0.01, 10.18], [0.51, 5.42, 10.21], [0.52, 7.53, 10.21], [5.45, 2.16, 10.91], [3.81, 6.47, 12.36], [0.14, 0.0, 13.06], [0.14, 4.32, 13.06], [3.02, 1.11, 13.06], [3.02, 3.21, 13.06], [2.23, 6.47, 13.75], [0.58, 2.16, 15.22], [2.67, 4.32, 15.92], [2.67, 0.0, 15.92], [5.55, 5.42, 15.92], [5.55, 7.52, 15.92], [4.76, 2.16, 16.61], [3.11, 6.47, 18.08], [5.2, 0.0, 18.78], [5.2, 4.32, 18.78], [2.32, 1.11, 18.78], [2.32, 3.21, 18.78], [1.53, 6.47, 19.47], [5.59, 2.14, 21.0], [2.01, 4.31, 21.63], [1.94, 17.25, 21.63], [4.92, 5.4, 21.64], [4.91, 7.52, 21.65], [4.04, 2.1, 22.45], [2.59, 6.57, 23.63], [4.43, 17.09, 24.62], [4.37, 4.29, 24.74], [1.52, 1.14, 24.47], [1.39, 3.24, 24.4], [0.89, 6.42, 24.85], [4.64, 15.1, 6.6], [0.78, 8.6, 7.42], [0.79, 12.98, 7.42], [3.7, 9.73, 7.33], [3.71, 11.85, 7.33], [3.04, 15.11, 7.97], [1.26, 10.79, 9.5], [3.38, 12.94, 10.18], [3.39, 8.64, 10.18], [0.51, 14.05, 10.21], [0.52, 16.16, 10.21], [5.45, 10.79, 10.91], [3.81, 15.1, 12.36], [0.14, 8.63, 13.06], [0.14, 12.95, 13.06], [3.02, 9.74, 13.06], [3.02, 11.84, 13.06], [2.23, 15.1, 13.75], [0.58, 10.79, 15.22], [2.67, 12.95, 15.92], [2.67, 8.63, 15.92], [5.55, 14.05, 15.92], [5.55, 16.16, 15.92], [4.76, 10.79, 16.61], [3.11, 15.1, 18.08], [5.2, 8.63, 18.78], [5.2, 12.95, 18.78], [2.32, 9.74, 18.78], [2.32, 11.84, 18.78], [1.53, 15.1, 19.47], [5.65, 10.8, 20.93], [1.98, 12.95, 21.57], [2.01, 8.66, 21.61], [4.85, 14.02, 21.64], [4.82, 16.13, 21.68], [4.09, 10.78, 22.34], [2.3, 15.04, 23.72], [4.54, 8.77, 24.63], [4.42, 12.89, 24.53], [1.61, 9.79, 24.41], [1.6, 11.88, 24.32], [0.68, 14.93, 25.06], [4.29, 9.89, 47.16], [2.67, 5.76, 47.12], [0.15, 8.28, 47.12], [1.41, 4.14, 45.65], [4.29, 7.02, 45.65], [2.85, 8.46, 44.24], [5.73, 5.58, 44.24], [4.29, 9.9, 42.85], [1.41, 7.02, 42.85], [2.85, 5.58, 41.46], [5.73, 8.46, 41.46], [1.41, 4.14, 40.07], [4.29, 7.02, 40.07], [2.85, 8.46, 38.68], [5.73, 5.58, 38.68], [4.29, 9.9, 37.29], [1.41, 7.02, 37.29], [2.85, 5.58, 35.89], [5.73, 8.46, 35.89], [1.41, 4.14, 34.5], [4.29, 7.02, 34.5], [2.85, 8.46, 33.12], [5.73, 5.58, 33.12], [4.28, 9.92, 31.7], [1.38, 7.05, 31.74], [2.8, 5.57, 30.39], [5.76, 8.51, 30.3], [1.42, 4.12, 28.96], [4.25, 7.03, 29.07], [3.02, 8.5, 27.51], [5.45, 5.39, 27.68], [1.38, 6.9, 27.04], [4.29, 4.14, 47.16], [2.67, 0.01, 47.12], [0.15, 2.52, 47.12], [1.41, 15.65, 45.65], [4.29, 1.26, 45.65], [2.85, 2.71, 44.24], [5.73, 17.09, 44.24], [4.29, 4.14, 42.85], [1.41, 1.26, 42.85], [2.85, 17.09, 41.46], [5.73, 2.7, 41.46], [1.41, 15.65, 40.07], [4.29, 1.27, 40.07], [2.85, 2.71, 38.68], [5.73, 17.09, 38.68], [4.29, 4.14, 37.29], [1.41, 1.26, 37.29], [2.85, 17.09, 35.89], [5.73, 2.7, 35.89], [1.41, 15.65, 34.5], [4.29, 1.27, 34.5], [2.85, 2.71, 33.12], [5.73, 17.09, 33.12], [4.29, 4.15, 31.74], [1.43, 1.24, 31.74], [2.84, 17.07, 30.33], [0.0, 2.71, 30.39], [1.47, 15.61, 28.87], [4.3, 1.3, 29.04], [3.06, 2.85, 27.52], [5.55, 17.0, 27.6], [1.45, 1.25, 26.91], [4.29, 15.64, 47.16], [2.67, 11.51, 47.12], [0.15, 14.03, 47.12], [1.41, 9.9, 45.65], [4.29, 12.77, 45.65], [2.85, 14.21, 44.24], [5.73, 11.33, 44.24], [4.29, 15.65, 42.85], [1.41, 12.77, 42.85], [2.85, 11.34, 41.46], [5.73, 14.21, 41.46], [1.41, 9.9, 40.07], [4.29, 12.77, 40.07], [2.85, 14.21, 38.68], [5.73, 11.34, 38.68], [4.29, 15.65, 37.29], [1.41, 12.77, 37.29], [2.85, 11.34, 35.89], [5.73, 14.21, 35.89], [1.41, 9.9, 34.5], [4.29, 12.77, 34.5], [2.85, 14.21, 33.12], [5.73, 11.34, 33.12], [4.32, 15.63, 31.7], [1.42, 12.77, 31.71], [2.83, 11.34, 30.27], [0.01, 14.2, 30.29], [1.4, 9.94, 28.8], [4.31, 12.77, 28.89], [3.12, 14.35, 27.41], [5.55, 11.28, 27.34], [1.38, 12.94, 26.56]], "largest_force_eV_per_A": 0.049}, "notes_on_the_results": {"known_limit": "Our DFT code often warns that a k-mesh, which is shifted off Γ, lacks the crystal's symmetry. For 107 bulk crystals with that warning, the HSE06 gaps were within 0.1 eV of VASP's. Its effect on the slabs is untested. ", "warnings": ["AlGaAs₂'s bare levels, and so the dipole, are those of its partly filled plane, and may be far from a real surface's. So may the line-up, where the crystals hardly bond.", "Alone, the slab of AlGaAs₂ has rearranged, moving an atom of Ga by 1.2 Å, much as in the joined cell. Its bare levels are that slab's, and the work is measured against it."]}, "run_times": ["structure search with the learned potential PET-MAD and D3 (180 atoms): 390 s on 16 vCPUs (AMD EPYC).", "r²SCAN+rVV10 potentials and edges of a bulk crystal in our DFT code, 2 runs (4 to 6 atoms): 5 to 7 s each on 16 vCPUs (AMD EPYC, Intel Xeon).", "HSE06 band edges of a bulk crystal in our DFT code, 2 runs (4 to 6 atoms): 9 to 10 s each on 16 vCPUs (AMD EPYC).", "r²SCAN+rVV10 relaxation of a slab in our DFT code, 3 runs (84 to 180 atoms): 119 to 523 s each on 16 vCPUs (AMD EPYC, Intel Xeon).", "r²SCAN+rVV10 single point of a slab in our DFT code, 3 runs (84 to 180 atoms): 95 to 482 s each on 16 vCPUs (Intel Xeon)."]}